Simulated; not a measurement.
{"property": "nucleation of a metal on a surface: a small cluster, flat against heaped", "metal": "Ta", "atoms": 4, "substrate": "β-Si₃N₄(10-10) with 4.5 NH₂ and 4.5 NH per nm²", "series": ["Ta clusters on β-Si₃N₄(10-10) with 4.5 NH₂ and 4.5 NH per nm², by the number of atoms", "Clusters of 4 atoms on β-Si₃N₄(10-10) with 4.5 NH₂ and 4.5 NH per nm², by the metal", "Clusters of 4 Ta atoms, by the substrate"], "slab": "The slab was cut from the bulk crystal, with six planes of Si. Its lowest layers are held at the bulk's places, and their cut bonds are capped with H. Its top was annealed with the learned potential PET-MAD-S 1.6, and r²SCAN+rVV10 then chose among several forms. Its cell has 120 atoms.", "method": "Plane-wave PAW DFT, with a dipole correction, a 2×2 k-mesh and 0.03 eV of Gaussian smearing, from which the energies are extrapolated to none. r²SCAN+rVV10 (cutoff 510 eV) chose the structures. PBEsol (510 eV) and rev-vdW-DF2 (510 eV) relaxed those again wherever they give a value, with no wider search. All are on r²SCAN+rVV10's lattice. HSE06+D3(BJ) (510 eV) gives single points on r²SCAN+rVV10's structures. In the DFT code each final energy had a search for lower electronic states with collinear spins, which doesn't try every magnetic order. There is no spin–orbit, zero-point or thermal term, and no vibrations were calculated. The free atom is in each method's lowest state, which needn't be the real atom's.", "search": "The learned potentials PET-MAD-S v1.6.0 and PET-OMat-S v1.0.0 (with D3) and a third one relaxed 490 random, grown and altered starts, and any that split or came within 4.3 Å of its periodic image was dropped. r²SCAN+rVV10 at 450 eV on a 1×1 k-mesh shifted off Γ began to relax 19 of their low structures, and went on with 9, of which 5 had the full settings. A potential also chose some of the relaxations' steps, but every structure here ends on DFT's own forces (at most 0.06 eV/Å, or 0.08 in the other relaxed methods).", "definitions": "A cluster is heaped if an atom sits on top of others, or stands over 1.2 Å above one and clearly further from the slab, so an upright one counts. Any other is called flat, and can be tilted, puckered or even three-dimensional. Either may be a saddle. One under which a bond of the slab has parted counts apart, as reacted. Reactions, alloying and defects weren't searched for. But for their difference, the energies are of the lower of flat and heaped, and a positive binding is a gain.", "known_errors": "This method missed our own marks against measurements. In r²SCAN+rVV10, dimers' binding on metals had a median error of 47% (0.09 eV; always guessing the measured median gives 34%), too strong in 6 of 14, with the right sign in 10 of 11 changes over 0.1 eV. Lone atoms' binding, nearly all on metals, had a median error of 26% (0.53 eV; always guessing the measured median gives 15%), too strong in 21 of 26, with the right sign in 48 of 62 changes over 0.1 eV. Whether the flat cluster of six is the lower gave the observed wetting in 50 of 59 pairs, and wrongly said 'wets' in 9 and 'does not wet' in 0, while guessing that metals alone are wetted gets 50. No nitride, silica or passivated face was among these. A search of twice the effort from another seed, on 25 random pairs of this sort, ended over 0.1 eV lower for 8 of 129 structures and as much higher for 1 (by at most 1.2 eV, or 11% of that one's binding against free atoms). It found 6 forms that the first hadn't, and missed 3. With a denser mesh (and a metal one layer thicker) or a wider sheet, the binding per atom of 12 clusters of four against free atoms moved by at most 0.09 eV (2%). Heaped less flat moved by at most 0.11 eV (10% of its mean size), but for one case whose new search missed the lowest heap, by 2.0 eV.", "doubts": ["Some of these results are doubtful; see the notes after them."], "note": "Its flat form's atoms differ in height by 1.2 Å, so that form isn't a level layer.", "energies_eV": {"heaped less flat, for the whole cluster (positive if flat is lower)": {"r²SCAN+rVV10": -1.23, "rev-vdW-DF2": -1.35, "HSE06+D3(BJ)": -1.3}, "binding per atom, against lone adatoms": {"r²SCAN+rVV10": 2.98, "rev-vdW-DF2": 3.26, "HSE06+D3(BJ)": 2.85}, "binding of the last atom, against a lone adatom": {"r²SCAN+rVV10": 4.25, "rev-vdW-DF2": 4.52}, "energy per atom over the bulk metal": {"r²SCAN+rVV10": 3.41, "rev-vdW-DF2": 3.17}, "binding per atom, against free atoms": {"r²SCAN+rVV10": 4.89, "rev-vdW-DF2": 5.08, "HSE06+D3(BJ)": 4.75}, "binding against two clusters, of 2 and 2 atoms": {"r²SCAN+rVV10": 5.72, "rev-vdW-DF2": 5.73, "HSE06+D3(BJ)": 5.24}}, "agreement_on_the_sign": {"heaped less flat, for the whole cluster (positive if flat is lower)": "all 3 methods agree", "binding per atom, against lone adatoms": "all 3 methods agree"}, "changes_of_form": ["In PBEsol the heaped cluster reacted with the surface."], "reacted_over_the_lowest_intact_in_r²SCAN+rVV10_eV": -1.94, "structures_in_r²SCAN+rVV10": {"surface_cell_ang": [[11.56, 0.0], [-1.57, 11.45]], "flat": {"shape": "three-dimensional", "raised_atoms": 0, "distances_between_neighbours_ang": [2.43, 2.45, 2.49, 2.5, 2.85, 3.42], "each_atom's_nearest_in_the_slab_ang": ["N 2.33, H 2.41, H 2.58", "H 2.16, N 2.29", "N 2.41", "N 2.35"], "heights_over_the_clean_slab's_highest_atom_but_H_ang": [0.08, -0.06, 1.04, 1.11], "largest_move_of_a_slab_atom_but_H_ang": 0.44, "bader_charge_e": 0.4, "atoms'_Hirshfeld_moments_muB": [-0.7, -0.1, 0.4, 0.3], "moment_of_the_cell_muB": 0.0, "highest_filled_and_lowest_empty_level_on_the_mesh_from_the_vacuum_eV": [-3.18, -2.49], "binding_within_the_cluster_lifted_off_and_frozen_eV": 14.43, "binding_of_that_frozen_cluster_to_the_slab_eV": 3.91, "distance_to_its_periodic_image_ang": 9.2, "atoms_from_its_middle_ang": ["Ta 1.27 -1.15 -0.47", "Ta -1.29 1.12 -0.60", "Ta 0.95 1.08 0.49", "Ta -0.93 -1.06 0.57"], "nearest_slab_atoms_ang": ["H -0.27 0.03 -2.17", "N -0.84 0.67 -2.80", "N 1.36 -1.23 -2.79", "N -2.14 -2.79 -0.46", "N 2.55 2.58 -0.49", "H 2.12 -1.94 -2.58", "H -3.10 -2.63 -0.14", "H 2.23 3.47 -0.10", "H 3.43 2.29 -0.06", "H -1.76 -3.67 -0.10", "H -3.33 2.67 -1.82", "H -0.07 3.79 -0.11", "H -3.89 -0.65 0.01", "H 4.01 0.14 -0.13", "N -3.07 2.61 -2.80", "Si 0.14 1.96 -3.44", "H 0.23 -4.27 0.05"]}, "heaped": {"shape": "three-dimensional", "raised_atoms": 1, "distances_between_neighbours_ang": [2.57, 2.57, 2.57, 2.57, 2.63, 2.66], "each_atom's_nearest_in_the_slab_ang": ["H 2.07, N 2.31, N 2.49", "H 2.38, N 2.56", "N 2.42, H 2.49, H 2.65, N 2.69", "H 3.20"], "heights_over_the_clean_slab's_highest_atom_but_H_ang": [-0.34, 0.84, 0.62, 2.26], "largest_move_of_a_slab_atom_but_H_ang": 0.52, "bader_charge_e": 0.45, "atoms'_Hirshfeld_moments_muB": [0.0, -0.4, -0.2, 0.8], "moment_of_the_cell_muB": 0.0, "highest_filled_and_lowest_empty_level_on_the_mesh_from_the_vacuum_eV": [-2.95, -2.16], "binding_within_the_cluster_lifted_off_and_frozen_eV": 15.81, "binding_of_that_frozen_cluster_to_the_slab_eV": 3.76, "distance_to_its_periodic_image_ang": 9.2, "atoms_from_its_middle_ang": ["Ta 0.63 -0.84 -1.19", "Ta -1.57 -0.25 -0.01", "Ta 0.39 1.53 -0.22", "Ta 0.56 -0.44 1.41"], "nearest_slab_atoms_ang": ["H -0.81 0.24 -2.20", "N -0.32 -0.07 -3.15", "N 1.04 3.79 -0.79", "H 2.74 0.80 -0.56", "N 1.85 -1.94 -3.06", "N -3.60 -1.62 -0.77", "N 3.00 1.77 -0.86", "H 2.42 -2.53 -2.44", "H 1.91 3.98 -0.29", "H -3.33 -2.53 -0.37", "H -2.40 1.64 -2.11", "H 0.34 4.48 -0.48", "H -1.22 -3.19 -0.31", "H -4.48 -1.30 -0.37", "N 2.37 0.84 -3.34", "Si 0.71 1.17 -3.73", "H 3.58 2.19 -0.15", "N 0.16 2.75 -3.25"]}, "reacted": {"shape": "three-dimensional", "distances_between_neighbours_ang": [2.43, 2.54, 2.57, 2.61, 2.69, 2.75], "each_atom's_nearest_in_the_slab_ang": ["H 1.88, N 2.10", "H 1.88", "N 2.31, N 2.46", "H 3.31"], "heights_over_the_clean_slab's_highest_atom_but_H_ang": [-0.47, 1.88, 0.7, 1.98], "slab_bonds_parted": {"H–N": 1}, "largest_move_of_a_slab_atom_but_H_ang": 0.19, "bader_charge_e": 1.27, "atoms'_Hirshfeld_moments_muB": [-0.3, 0.0, 0.0, 0.5], "moment_of_the_cell_muB": 0.0, "highest_filled_and_lowest_empty_level_on_the_mesh_from_the_vacuum_eV": [-3.12, -2.33], "distance_to_its_periodic_image_ang": 9.4, "atoms_from_its_middle_ang": ["Ta -0.21 -0.71 -1.49", "Ta -1.31 0.19 0.86", "Ta 0.63 1.39 -0.32", "Ta 0.88 -0.87 0.96"], "nearest_slab_atoms_ang": ["H -1.93 -0.56 -0.75", "N -0.93 0.08 -3.30", "N 2.72 2.08 -1.04", "N 1.20 -1.75 -3.19", "N 0.49 3.74 -1.02", "H 3.39 1.36 -0.73", "H 1.78 -2.35 -2.59", "H 3.01 2.95 -0.61", "H -0.44 4.09 -0.71", "H 1.15 4.30 -0.49", "H -1.52 -3.29 -0.51", "Si 0.04 1.31 -3.90", "Si -1.87 -0.94 -4.27", "H -3.76 -1.46 -0.48", "N 1.74 1.02 -3.49", "N -2.78 -2.00 -3.23", "Si 2.80 2.19 -2.80"]}}, "states_in_HSE06+D3(BJ)": {"flat": {"moment_of_the_cell_muB": 0.0, "highest_filled_and_lowest_empty_level_on_the_mesh_from_the_vacuum_eV": [-3.24, -2.28]}, "heaped": {"moment_of_the_cell_muB": 0.0, "highest_filled_and_lowest_empty_level_on_the_mesh_from_the_vacuum_eV": [-2.96, -1.91]}, "clean slab": {"band_edges_from_the_vacuum_on_a_2x2_mesh_through_Gamma_eV": [-5.44, -0.76]}, "D3's_part_of_heaped_less_flat_which_can_jump_with_coordination_eV": 0.21}, "lone_adatom": {"binding_against_the_free_atom_eV": {"r²SCAN+rVV10": 1.91, "PBEsol": 2.03, "rev-vdW-DF2": 1.82, "HSE06+D3(BJ)": 1.9}, "in_r²SCAN+rVV10": {"each_atom's_nearest_in_the_slab_ang": ["N 2.28, N 2.30"], "heights_over_the_clean_slab's_highest_atom_but_H_ang": [0.76], "largest_move_of_a_slab_atom_but_H_ang": 0.24, "bader_charge_e": 0.08, "atoms'_Hirshfeld_moments_muB": [2.7], "moment_of_the_cell_muB": 3.0, "highest_filled_and_lowest_empty_level_on_the_mesh_from_the_vacuum_eV": [-2.87, -1.72]}}, "free_atom's_unpaired_electrons": {"r²SCAN+rVV10": 3.0, "PBEsol": 3.0, "rev-vdW-DF2": 3.0, "HSE06+D3(BJ)": 3.0}, "bulk_metal_cohesive_energy_eV": {"r²SCAN+rVV10": 8.3, "PBEsol": 8.93, "rev-vdW-DF2": 8.26}, "clean_slab_in_r²SCAN+rVV10": {"band_edges_from_the_vacuum_on_a_2x2_mesh_through_Gamma_eV": [-4.8, -0.71]}, "other_runs": "Those of the lone adatom, the clean slab and the other references are in this pair's record of two atoms, and each smaller cluster's in its own.", "notes_on_the_results": {"doubts": ["Under the heaped cluster of 3, a slab atom over 4.5 Å away moved by 1.1 Å, so its energy may include a change of the surface itself.", "Under the flat cluster, a slab atom over 4.5 Å away moved by 1.1 Å, so its energy may include a change of the surface itself.", "Under the heaped cluster, a slab atom over 4.5 Å away moved by 1.2 Å, so its energy may include a change of the surface itself.", "With 2, 3 and 4 Ta a reacted structure lies lower in r²SCAN+rVV10, so the intact ones that the energies use are only metastable."]}, "run_times": ["relaxations with a learned potential, and not DFT, 5 runs (124 atoms): 1 to 38 s each on one shared H100.", "search for a cluster's structures on the learned potential PET-MAD-S v1.6.0 (124 atoms): 1,790 s on 8 vCPUs (AMD EPYC).", "search for a cluster's structures on the learned potential PET-OMat-S v1.0.0 (124 atoms): 1,031 s on 8 vCPUs (AMD EPYC).", "r²SCAN+rVV10 points of a first look at a cluster, in the DFT code, 12 runs (124 atoms): 15 to 26 s each on one H100.", "r²SCAN+rVV10 points of a first look at a cluster (first steps chosen on PET-OMat-S v1.0.0, corrected to them), in the DFT code, 3 runs (124 atoms): 22 to 25 s each on one H100.", "r²SCAN+rVV10 points of a first look at a cluster (first steps chosen on PET-MAD-S v1.6.0, corrected to them), in the DFT code, 4 runs (124 atoms): 26 to 33 s each on one H100.", "r²SCAN+rVV10 points that relax a cluster (first steps chosen on PET-MAD-S v1.6.0, corrected to them), in the DFT code, 4 runs (124 atoms): 25 to 36 s each on one H100.", "r²SCAN+rVV10 points that relax a cluster, in the DFT code, 4 runs (124 atoms): 20 to 52 s each on one H100.", "r²SCAN+rVV10 points that relax a cluster (first steps chosen on PET-OMat-S v1.0.0, corrected to them), in the DFT code (124 atoms): 27 s on one H100.", "r²SCAN+rVV10 points that relax a cluster, with the search for lower states, in the DFT code, 3 runs (124 atoms): 40 to 49 s each on one H100.", "r²SCAN+rVV10 points that relax a cluster, with the search for lower states (first steps chosen on PET-MAD-S v1.6.0, corrected to them), in the DFT code, 2 runs (124 atoms): 39 to 87 s each on one H100.", "PBEsol points that relax a cluster, with the search for lower states (first steps chosen on PET-MAD-S v1.6.0, corrected to them), in the DFT code (124 atoms): 54 s on one H100.", "rev-vdW-DF2 points that relax a cluster, with the search for lower states (first steps chosen on PET-MAD-S v1.6.0, corrected to them), in the DFT code (124 atoms): 48 s on one H100.", "HSE06+D3(BJ) single point of a cluster on its slab, with the search for lower states, in the DFT code, 2 runs (124 atoms): 64 to 149 s each on one H100.", "r²SCAN+rVV10 single points of a cluster lifted off its slab, with the search for lower states, in the DFT code, 2 runs (4 atoms): 13 s each on one H100.", "PBEsol points that relax a cluster, with the search for lower states, in the DFT code, 3 runs (124 atoms): 31 to 59 s each on one H100.", "rev-vdW-DF2 points that relax a cluster, with the search for lower states, in the DFT code (124 atoms): 36 s on one H100."]}